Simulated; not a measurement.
{"film": "amorphous In–Ga–Zn oxide (In:Ga:Zn = 2:1:2)", "defect": "an oxygen vacancy", "series": "Oxygen vacancies in amorphous In–Ga–Zn oxide (In:Ga:Zn = 2:1:2), from site to site", "method": "Plane-wave PAW DFT in our DFT code, at the one k-point (¼, ¼, ¼) and at the film's own fixed lattice. r²SCAN found the structures, with the middle of a smooth cutoff at 330 eV in the searches and then at 540 eV. HSE06, DD-PBE0 and HISS are single points at those structures, at 510 eV. DD-PBE0 has 1/ε∞ = 0.265 of exact exchange, by the film's calculated ε∞, and HISS is a double range-separated hybrid. An even number of electrons was relaxed without spin, and then tested for a lower magnetic state in r²SCAN, but in the hybrids only at saddles with a narrow gap. \"HSE06, relaxed\" is no single point, but has each structure converged again in HSE06. At each charge DFT relaxed starting structures about the site, and for a full shell that stayed there a learned potential proposed more. The lowest form at the site was taken, which needn't be the lowest in the cell. Where hops were searched, it then settled, step by step, into any lower minimum that it reaches with its electrons kept, either over less than 0.2 eV or, if that minimum is no hop away, by a way no higher than its lowest hop. Values are for the settled form unless they say otherwise. A vacancy lies at that O site of the perfect film which is left over when all O are matched to those by the least movement, so it can move while trapped electrons stay on some of the same metals. An ionised one often settles at another site, and its main level then includes that move. Annealing, which wasn't done, would let an ionised one find lower sites and the glass close up further about it, and so raise its levels. A hop moves an O or H by over 1.5 Å to another site, or changes what an H is bonded to. It keeps any trapped electrons at every minimum and saddle on its way, and in r²SCAN has a barrier back of at least 0.15 eV. Its barrier is r²SCAN's highest saddle over the start, with no zero-point energy or correction for images. Where it has several, those within 0.1 eV of that one were tested too, and some lower ones, as where its prefactor is large. Its rate adds the waiting time over any of them that lengthens the wait by a quarter or more in some method. An untested one may still be the slowest. A rate is along that one way, and counts no time in any minimum but the start. A hop's end may fall further. A single hop may be undone, so these aren't the activation energies of diffusion. Climbing-image nudged elastic bands (NEBs) ran towards the likeliest neighbouring minima. A saddle was sought at each hump, and any that converged was relaxed down both sides, until saddles, or NEBs with no hump, joined the two ends, or a few rounds had run. The lowest hops found are given, with each sort of end in turn. Rates are from harmonic transition-state theory with quantum modes and no thermal expansion, times Skodje and Truhlar's tunnelling factor for a parabolic barrier. A prefactor is one saddle's rate divided by exp(−barrier/kT), so it includes the zero-point energy, which the barrier leaves out. Every method's rate has r²SCAN's prefactor, in which any other mode within 15 cm⁻¹ of zero counts as 15. The modes are the whole cell's, at the lower cutoff. Structures and charges are r²SCAN's. In, Ga and Zn count as bonded to O within 2.65, 2.35 and 2.5 Å, and to H within 2.45, 2.2 and 2.25. A bond to O is broken or made if it passes that by 0.15 Å on both sides. Coordinates are in Å from the O, the vacant site, the H or the middle of two H.", "film's_making": "The film is modelled by 7 cubic, periodic and stoichiometric cells of 161 atoms, with no surface and no hydrogen of their own. A learned potential cooled each from a melt, at 10 K/ps from 1,900 to 700 K, at no pressure. 1 more of this film's cells was dropped for beginning to crystallise. r²SCAN relaxed the cells to zero pressure, though a cube keeps a shear stress of about 1 GPa, and aged them: it put a vacancy (neutral, and +2) or a proton at each O, or a hydride beside each metal atom, relaxed, undid that and relaxed again, and kept any form that was over 0.04 eV lower with no O–O or metal–metal bond. A wider search can still find lower ones. A sputtered or ALD film isn't made so, and its structure may differ.", "known_errors": "At 34 sites r²SCAN's search was repeated with twice the effort and another seed. Of their 50 lowest barriers, 37 stayed within 0.05 eV. The rest moved by a median of 24%, and three several-fold, mostly as the defect began in another form. At the full cutoff and with opposite finite differences, 12 hops' r²SCAN prefactors moved by 0.08 of a decade (root mean square; 20%), but the harmonic approximation itself wasn't tested. Converged again in cells eight times as large, in r²SCAN at the lower cutoff, 61 barriers moved by 0.10 eV (root mean square; 12% of their mean), and most where the defect rearranges the film widely. Nine more had saddles whose filled level lay over r²SCAN's conduction edge or within 0.3 eV of it, and at least four of those ionised. Even with their electrons kept at the defect, the nine fell by 25% on average (17% in HSE06 at those structures), and two by over 75%. At the same structures, 31 r²SCAN barriers differed in VASP by 0.05 eV (root mean square; 6%). Against the RPA at the same structures, 36 barriers of defects with H were on average 12% lower in r²SCAN, and 7 to 8% in HSE06 and DD-PBE0, while HISS's scattered by 12%. For 24 of bare vacancies, the root mean square difference was 5% in HSE06 and DD-PBE0, 10% in r²SCAN and 14% in HISS. ", "lab_check": "We found no measured barrier or rate that is known to be this defect's, so these values are unchecked. Models of films' anneals and transistors' drift that were built on like calculations have missed their tests against measurements.", "cell": {"atoms": "In28 Ga14 Zn28 O91", "side_Å": 12.71, "film's_density_g/cm³": 6.03}, "site": "cell 2, site 97 (InGaZn), an O that was chosen at random, apart from its cell's others", "charges": [{"charge": "+2", "start": {"vacant_O_site_in_the_perfect_film,_which_isn't_the_chosen_one": {"its_metals_(and_how_many_O_each_has)": "In at 2.02 Å (4 O), In at 2.08 Å (6 O), Zn at 2.14 Å (5 O)", "Bader_charge_e": -1.25, "electron's_potential_energy_over_the_mean_at_O_eV": 0.94}}, "search": "19 relaxations at neighbouring places, 55 NEBs and 53 saddles", "hops": [{"hop": "the vacancy moves", "saddles_on_the_way": 2, "at_the_highest": "a rearrangement on the way", "film's_change": {"furthest_move": "O by 1.60 Å", "move_over_0.5_Å": "7 O, 1 Zn, 1 In and 1 Ga", "bonds_broken": "3 In–O, 1 Ga–O and 3 Zn–O", "bonds_made": "3 In–O and 3 Zn–O"}, "saddle": {"its_unstable_mode_moves_most": "O", "moving_O's_metals": "Zn at 1.98 Å (4 O), In at 2.05 Å (5 O), In at 2.21 Å (5 O)", "atoms_within_3.5_Å_of_the_moving_O_xyz": "O 0.00 0.00 0.00; Zn 1.91 -0.16 -0.52; In 0.03 1.40 1.50; In -0.58 -1.94 -0.87; O 1.39 -1.75 -1.53; O -0.43 -2.74 1.05; O 2.45 1.78 -0.06; In 0.84 -1.81 2.37; O 2.56 -1.50 1.02; O 1.00 0.12 2.99; O -2.12 1.84 1.79; Zn 0.18 0.28 -3.32; O 1.65 1.28 -2.67; O -0.16 3.35 0.79; Ga 1.59 2.71 -1.49", "imaginary_wavenumber_cm⁻¹": 37}, "end": {"metals_about_the_emptied_site": "InGaZn"}, "end_over_the_start_eV": {"r²SCAN": 0.45, "HSE06": 0.43, "DD-PBE0": 0.44, "HISS": 0.55, "HSE06, relaxed": 0.44}, "barrier_eV": {"r²SCAN": 0.68, "HSE06": 0.62, "DD-PBE0": 0.62, "HISS": 0.62}, "barrier's_range_across_methods": {"eV": 0.07, "percent_of_their_mean": 10}, "zero-point_change_eV": -0.01, "other_saddles_that_slow_it": [{"over_r²SCAN's_highest_eV": {"r²SCAN": -0.01, "HSE06": 0.04, "DD-PBE0": 0.04, "HISS": 0.08}, "imaginary_wavenumber_cm⁻¹": 137, "zero-point_change_eV": -0.01, "prefactor_THz": {"100 °C": 2.9, "250 °C": 2.9, "400 °C": 2.9}}], "rates": {"100 °C": {"prefactor_THz": 10.0, "log10_of_the_rate_per_second": {"r²SCAN": 3.2, "HSE06": 3.5, "DD-PBE0": 3.4, "HISS": 3.0}, "range_in_decades": 0.5}, "250 °C": {"prefactor_THz": 10.0, "log10_of_the_rate_per_second": {"r²SCAN": 5.9, "HSE06": 6.0, "DD-PBE0": 6.0, "HISS": 5.7}, "range_in_decades": 0.3}, "400 °C": {"prefactor_THz": 10.0, "log10_of_the_rate_per_second": {"r²SCAN": 7.3, "HSE06": 7.4, "DD-PBE0": 7.4, "HISS": 7.2}, "range_in_decades": 0.2}}, "notes": ["At the saddle, a run in relaxed HSE06 failed.", "Its rates count the other saddle given too, while the barrier and the prefactor beside them are those of r²SCAN's highest alone. A height over it is from single points at both saddles, as the search left them, with spin tested only at a narrow gap."]}, {"hop": "the vacancy moves", "saddles_on_the_way": 3, "at_the_highest": "a rearrangement on the way", "film's_change": {"furthest_move": "O by 1.73 Å", "move_over_0.5_Å": "7 O, 2 Zn and 2 In", "bonds_broken": "4 In–O and 3 Zn–O", "bonds_made": "3 In–O, 1 Ga–O and 4 Zn–O"}, "saddle": {"its_unstable_mode_moves_most": "O", "moving_O's_metals": "Zn at 1.91 Å (4 O), Ga at 2.00 Å (5 O), In at 2.13 Å (6 O)", "atoms_within_3.5_Å_of_the_moving_O_xyz": "O 0.00 0.00 0.00; Zn -1.71 -0.41 0.76; Ga 0.90 -0.45 -1.72; In 1.09 1.55 0.98; O 2.42 0.45 -0.80; Zn -1.55 1.98 -0.86; Zn 0.93 -2.56 0.37; O 0.03 2.87 -0.37; O 0.93 -2.30 -1.55; O -2.81 0.61 -0.55; O -0.67 -0.70 -2.89; O 2.31 0.14 2.21; O 0.43 -2.36 2.36; Ga 3.32 -0.56 0.48; O -2.39 -2.30 0.83; O -2.29 0.06 2.65", "imaginary_wavenumber_cm⁻¹": 56}, "end": {"metals_about_the_emptied_site": "InGaZn"}, "end_over_the_start_eV": {"r²SCAN": 0.94, "HSE06": 1.13, "DD-PBE0": 1.18, "HISS": 1.59, "HSE06, relaxed": 1.13}, "barrier_eV": {"r²SCAN": 1.1, "HSE06": 1.24, "DD-PBE0": 1.28, "HISS": 1.6, "HSE06, relaxed": 1.24}, "barrier's_range_across_methods": {"eV": 0.51, "percent_of_their_mean": 39}, "zero-point_change_eV": -0.1, "other_saddles_that_slow_it": [{"over_r²SCAN's_highest_eV": {"r²SCAN": -0.07, "HSE06": -0.12, "DD-PBE0": -0.12, "HISS": -0.21}, "imaginary_wavenumber_cm⁻¹": 152, "zero-point_change_eV": -0.07, "prefactor_THz": {"100 °C": 83.0, "250 °C": 64.0, "400 °C": 57.0}}], "rates": {"100 °C": {"prefactor_THz": 970.0, "log10_of_the_rate_per_second": {"r²SCAN": -0.2, "HSE06": -1.9, "DD-PBE0": -2.5, "HISS": -6.7, "HSE06, relaxed": -1.9}, "range_in_decades": 6.5}, "250 °C": {"prefactor_THz": 670.0, "log10_of_the_rate_per_second": {"r²SCAN": 3.7, "HSE06": 2.6, "DD-PBE0": 2.2, "HISS": -0.7, "HSE06, relaxed": 2.6}, "range_in_decades": 4.4}, "400 °C": {"prefactor_THz": 570.0, "log10_of_the_rate_per_second": {"r²SCAN": 5.9, "HSE06": 5.1, "DD-PBE0": 4.8, "HISS": 2.6, "HSE06, relaxed": 5.1}, "range_in_decades": 3.3}}, "notes": ["In HISS there is little or no barrier back, so the end wouldn't last.", "Its rates count the other saddle given too, while the barrier and the prefactor beside them are those of r²SCAN's highest alone. A height over it is from single points at both saddles, as the search left them, with spin tested only at a narrow gap. Relaxed HSE06 takes HSE06's."]}, {"hop": "the vacancy moves", "saddles_on_the_way": 2, "film's_change": {"furthest_move": "O by 2.41 Å", "move_over_0.5_Å": "8 O, 5 Zn and 2 In", "bonds_broken": "3 In–O, 1 Ga–O and 5 Zn–O", "bonds_made": "4 In–O, 1 Ga–O and 5 Zn–O"}, "saddle": {"its_unstable_mode_moves_most": "O", "moving_O's_metals": "Zn at 1.89 Å (4 O), In at 2.02 Å (5 O), Zn at 2.50 Å (4 O)", "atoms_within_3.5_Å_of_the_moving_O_xyz": "O 0.00 0.00 0.00; Zn -0.80 0.49 1.64; In 1.52 0.88 -0.99; Zn -1.59 1.03 -1.63; O -0.05 2.27 -1.45; O -1.38 -1.37 1.95; O 1.48 -0.51 -2.66; In 2.20 -2.29 0.73; O 2.63 1.74 1.03; O 0.94 -3.12 -0.66", "imaginary_wavenumber_cm⁻¹": 160}, "end": {"metals_about_the_emptied_site": "In2Zn2"}, "end_over_the_start_eV": {"r²SCAN": 0.3, "HSE06": 0.42, "DD-PBE0": 0.46, "HISS": 0.7, "HSE06, relaxed": 0.44}, "barrier_eV": {"r²SCAN": 1.3, "HSE06": 1.45, "DD-PBE0": 1.5, "HISS": 1.83, "HSE06, relaxed": 1.47}, "barrier's_range_across_methods": {"eV": 0.53, "percent_of_their_mean": 35}, "zero-point_change_eV": -0.12, "rates": {"100 °C": {"prefactor_THz": 840.0, "log10_of_the_rate_per_second": {"r²SCAN": -2.6, "HSE06": -4.6, "DD-PBE0": -5.3, "HISS": -9.8, "HSE06, relaxed": -4.9}, "range_in_decades": 7.2}, "250 °C": {"prefactor_THz": 540.0, "log10_of_the_rate_per_second": {"r²SCAN": 2.2, "HSE06": 0.8, "DD-PBE0": 0.3, "HISS": -2.9, "HSE06, relaxed": 0.6}, "range_in_decades": 5.1}, "400 °C": {"prefactor_THz": 450.0, "log10_of_the_rate_per_second": {"r²SCAN": 4.9, "HSE06": 3.8, "DD-PBE0": 3.4, "HISS": 1.0, "HSE06, relaxed": 3.7}, "range_in_decades": 4.0}}}]}, {"charge": "0", "start": {"vacant_O_site_in_the_perfect_film": {"its_metals_(and_how_many_O_each_has)": "Ga at 1.80 Å (5 O), Zn at 1.94 Å (4 O), In at 2.08 Å (6 O)", "Bader_charge_e": -1.31, "electron's_potential_energy_over_the_mean_at_O_eV": 0.43}, "trapped_electrons": {"of_the_highest_filled_level": "Ga with 4 O has 18% (and gains 0.64 e), Zn with 3 O has 13% (and gains 0.36 e), In with 5 O has 7% (and gains 0.27 e)", "closest_of_those_metals": "Zn–In at 2.62 Å, against 2.84 in the perfect film"}}, "search": "13 relaxations at neighbouring places, 14 NEBs and 14 saddles", "ionising": "It can give electrons to the conduction band. In r²SCAN the lowest such way found has its top 0.15 eV over the start. That is only an upper bound, and has no rate, since the band lies well over its true edge at this k-point.", "hops": "None with a converged saddle and its electrons trapped all the way was found within about 3.5 eV, which doesn't show that there is none."}], "note_on_the_runs": "A run of rough relaxations has up to four, with the time of all and the steps of the longest.", "run_times": ["rough r²SCAN relaxations of a search, in our DFT code, 10 runs (160 atoms): 49 to 500 s each on 8 vCPUs (AMD EPYC).", "rough r²SCAN bands, with their saddles and descents, in our DFT code, 69 runs (160 atoms): 99 to 1,624 s each on 8 vCPUs (AMD EPYC, AMD EPYC 9755, Intel Xeon).", "r²SCAN saddle search and single point, in our DFT code, 4 runs (160 atoms): 175 to 278 s each on 8 vCPUs (AMD EPYC).", "single points in HSE06, DD-PBE0, HISS, with the search for lower states, in our DFT code, 2 runs (160 atoms): 38 to 43 s each on one H100.", "r²SCAN relaxation and single point, in our DFT code, 3 runs (160 atoms): 196 to 283 s each on 8 vCPUs (AMD EPYC, AMD EPYC 9755, Intel Xeon).", "HSE06 relaxation and single point, in our DFT code (160 atoms): 20 s on one H100.", "the whole cell's rough r²SCAN force constants, by finite differences, in our DFT code, 4 runs (160 atoms): 156 to 289 s each on one H100.", "single points in HSE06, DD-PBE0, HISS, with the search for lower states, in our DFT code, 4 runs (160 atoms): 35 to 37 s each on one H200.", "HSE06 saddle search and single point, in our DFT code, 2 runs (160 atoms): 25 to 27 s each on one H200.", "HSE06 relaxation and single point, in our DFT code, 2 runs (160 atoms): 20 s each on one H200.", "the whole cell's rough r²SCAN force constants, by finite differences, in our DFT code, 2 runs (160 atoms): 144 to 167 s each on one H200.", "single points in r²SCAN, HSE06, DD-PBE0, HISS, with the search for lower states, in our DFT code, 4 runs (160 atoms): 41 to 53 s each on one H100."]}